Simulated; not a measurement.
{"material": "Pnma TiSi(001) on P6₃/mmc WS₂(0001)", "family": "metals on semiconductors and insulators", "design": {"substrate": "WS2", "film": "TiSi", "fit": 1}, "method": "One abrupt interface between two stoichiometric slabs in vacuum, at 0 K, with the film strained to the substrate. Indices are on the axes of each space group's standard setting. Each crystal was relaxed beforehand in r²SCAN+rVV10 in VASP. The learned potential PET-MAD ranked its faces and endings, and with D3 chose the arrangement, and but for magnetic metals and some other magnets set the film's thinning and inner displacements and each slab's far face, which DFT holds as they are. r²SCAN+rVV10 in our DFT code (PAW, 480 eV, dipole correction) relaxed up to 6 Å on each side of the interface, and the same atoms of each slab alone, for up to three pairs of endings. The values are those of the pair with the highest work of separation less the cost of its two cuts, which is the potential's less what the bare slabs gain in DFT. Band edges are those of the unstrained bulk crystals in HSE06, plus any spin–orbit shift from r²SCAN in VASP, lined up by the atoms' potentials in each slab's middle, and followed to the interface along any field there.", "check_against_measurements": {"summary": "The barriers were compared with published measurements on 249 pairs, whatever face was measured and with a pair's two barriers related by its measured gap, and were 0.45 eV off for electrons and 0.53 for holes (root mean square), with the largest misses on wide gaps. Their differences between two substrates under one metal beat predicting none, though for electrons only narrowly without the gaps of over 5 eV, but those between two metals on one substrate didn't: they were 0.44 eV off against 0.38, though 70% of those measured at 0.2 eV or more had the right sign. The works were compared with those of 62 pairs, mostly from liquid drops on ceramics or glass and then raised by 28% (the median by which the solid metals' calculated surface energies exceed their liquids' measured surface tensions), and were 0.76 J/m² too high on average, most of all on nitrides, SiC and diamond, and their differences were worse than predicting none (1.04 against 0.54 J/m²). The dipole is unchecked. Where two metals' barriers were calculated to differ by 0.65 eV or more, the measured difference was typically a third of that, so a ranking of metals is the calculation's, and may not hold in real contacts. The 25 electron barriers that were calculated at 0.6 eV or less, with 1.5 eV or more for holes, were 0.5 eV too low on average. About a fifth of the library was added after this comparison: most of its magnets, ordered alloys and semimetals, every crystal of over 24 atoms, and those with Pr, Nd or a noble gas. Eleven electron barriers with those metals, seven of them Cr's, were then 0.77 eV off, or 0.43 without Cr on BN, which was 2.2 eV too low. Three more were stopped unfinished.", "properties": {"electron barrier": {"bar": "missed, with an error in a change of substrate of 0.63 eV, against a bar of 0.40 and 1.31 for predicting no change", "least_change_taken_as_resolved": "0.65 eV"}, "hole barrier": {"bar": "missed, with an error in a change of substrate of 0.80 eV, against a bar of 0.40 and 1.71 for predicting no change", "least_change_taken_as_resolved": "0.8 eV"}}, "failed": {"a barrier's change between two metals on one substrate": "an error of 0.44 eV, against a bar of 0.40 and 0.38 for predicting no change", "work of separation": "an error in a change of 1.04 J/m², against a bar of 0.45 and 0.54 for predicting no change"}}, "known_limit": "Against measurements of liquid metals on crystals with a gap, this method's works of separation did worse than predicting no change. They are those of ideal, clean faces, and can be many times the measured ones, above all on diamond, SiC and nitrides.", "warnings": ["Nothing tests how far the two crystals would react in time, or whether this interface could be grown. Other faces, endings or oxygen contents can give very different values."], "substrate": {"formula": "WS2", "space_group": "P6_3/mmc", "lattice_lengths_A": [3.167, 3.167, 12.419], "face": "(0001)", "cells_in_the_ending": 1, "outer_planes_before_relaxing": "S, W at 1.6 Å", "on_the_relaxed_bare_face": "each element's outermost atom lies at a depth of 0.0 Å for S and 1.6 Å for W", "hse06_gap_eV": 1.5, "r2scan_rvv10_gap_without_spin_orbit_coupling_eV": 1.11, "spin_orbit_coupling_included": true, "bare_ionisation_energy_eV": 5.46, "bare_electron_affinity_eV": 3.95}, "film": {"formula": "TiSi", "space_group": "Pnma", "lattice_lengths_A": [6.5, 3.627, 4.988], "face": "(001)", "cells_in_the_ending": 1, "outer_planes_before_relaxing": "TiSi, TiSi at 1.2 Å, TiSi at 2.5 Å", "on_the_relaxed_bare_face": "each element's outermost atom lies at a depth of 0.0 Å for Si and 0.1 Å for Ti", "note": "The lattice lengths are the unstrained crystal's, and the bare levels the strained film's.", "bare_work_function_eV": 3.94}, "fit": "3 cells of TiSi(001) on 8 of WS₂(0001), with [100] along [11-20], in 69.5 Å² and 156 atoms; the film is strained by +0.8% and −2.5% in the plane and +0.4% along its normal", "values": {"electron_barrier_eV": 0.4, "hole_barrier_eV": 1.1, "work_of_separation_J_per_m2": 0.59, "shortest_distance_across_A": 2.65, "interface_dipole_eV": -0.41}, "standard_errors": {}, "definitions": {"electron_barrier_eV": "The substrate's conduction edge less the Fermi level.", "hole_barrier_eV": "The Fermi level less the substrate's valence edge.", "work_of_separation_J_per_m2": "The energy to part the interface into two relaxed slabs, with the film still strained.", "shortest_distance_across_A": "The shortest distance between an atom of the substrate and one of the film.", "interface_dipole_eV": "How far joining raises the film's levels against the substrate's, from where a common vacuum level puts them."}, "search": ["the learned potential PET-MAD, with D3's dispersion, relaxed 32 placings, and has a work of separation of 0.92 J/m² for this one", "WS₂ ends, before relaxing and in one cell of its face, in S, W at 1.6 Å", "TiSi ends, before relaxing and in one cell of its face, in TiSi, TiSi at 1.2 Å, TiSi at 2.5 Å"], "other_endings": [], "bonding": "shortest distance across 2.65 Å (Ti–S, the film's atom first); contacts within 1.17 times their covalent radii and 0.7 Å of both atoms' shortest: Ti–S 4.3 per nm² at 2.65–2.74 Å", "structure": {"cell_A": [[6.335, 0.0, 0.0], [0.0, 10.972, 0.0], [0.0, 0.0, 50.4]], "symbols": "S W S S W S S W S S W S S W S S W S S W S S W S S W S S W S S W S S W S S W S S W S S W S S W S S W S S W S S W S S W S S W S S W S S W S S W S S W S S W S S W S S W S S W S S W S S W S S W S Ti Si Si Ti Ti Si Si Ti Ti Si Si Ti Ti Si Si Ti Ti Si Si Ti Ti Si Si Ti Ti Si Si Ti Ti Si Si Ti Ti Si Si Ti Ti Si Si Ti Ti Si Si Ti Ti Si Si Ti Ti Si Si Ti Ti Si Si Ti Ti Si Si Ti", "substrate_atoms": 96, "positions_from_the_learned_potential_A": [[1.58, 0.91, 7.55], [6.33, 1.83, 9.11], [1.58, 0.91, 10.67], [-0.0, 1.83, 13.73], [1.58, 0.91, 15.29], [-0.0, 1.83, 16.85], [1.58, 0.91, 19.93], [-0.0, 1.83, 21.5], [1.58, 0.91, 23.06], [0.01, 1.84, 26.08], [1.59, 0.91, 27.65], [6.33, 1.82, 29.23], [4.75, 0.91, 7.55], [3.17, 1.83, 9.11], [4.75, 0.91, 10.67], [3.17, 1.83, 13.73], [4.75, 0.91, 15.29], [3.17, 1.83, 16.85], [4.75, 0.91, 19.93], [3.17, 1.83, 21.5], [4.75, 0.91, 23.06], [3.17, 1.84, 26.08], [4.75, 0.94, 27.64], [3.16, 1.83, 29.19], [3.17, 3.66, 7.55], [1.58, 4.57, 9.11], [3.17, 3.66, 10.67], [1.58, 4.57, 13.73], [3.17, 3.66, 15.29], [1.58, 4.57, 16.85], [3.17, 3.66, 19.93], [1.58, 4.57, 21.5], [3.17, 3.66, 23.06], [1.59, 4.6, 26.11], [3.16, 3.66, 27.68], [1.58, 4.56, 29.26], [1.58, 6.4, 7.55], [6.33, 7.31, 9.11], [1.58, 6.4, 10.67], [-0.0, 7.31, 13.73], [1.58, 6.4, 15.29], [-0.0, 7.31, 16.85], [1.58, 6.4, 19.93], [-0.0, 7.31, 21.5], [1.58, 6.4, 23.06], [6.33, 7.32, 26.15], [1.57, 6.4, 27.72], [6.32, 7.33, 29.31], [0.0, 3.66, 7.55], [4.75, 4.57, 9.11], [0.0, 3.66, 10.67], [4.75, 4.57, 13.73], [6.33, 3.66, 15.29], [4.75, 4.57, 16.85], [6.33, 3.66, 19.93], [4.75, 4.57, 21.5], [6.33, 3.66, 23.06], [4.75, 4.59, 26.12], [0.01, 3.66, 27.66], [4.77, 4.53, 29.25], [4.75, 6.4, 7.55], [3.17, 7.31, 9.11], [4.75, 6.4, 10.67], [3.17, 7.31, 13.73], [4.75, 6.4, 15.29], [3.17, 7.31, 16.85], [4.75, 6.4, 19.93], [3.17, 7.31, 21.5], [4.75, 6.4, 23.06], [3.16, 7.32, 26.15], [4.75, 6.4, 27.72], [3.15, 7.33, 29.26], [3.17, 9.14, 7.55], [1.58, 10.06, 9.11], [3.17, 9.14, 10.67], [1.58, 10.06, 13.73], [3.17, 9.14, 15.29], [1.58, 10.06, 16.85], [3.17, 9.14, 19.93], [1.58, 10.06, 21.5], [3.17, 9.14, 23.06], [1.59, 10.04, 26.12], [3.17, 9.16, 27.71], [1.59, 10.09, 29.26], [0.0, 9.14, 7.55], [4.75, 10.06, 9.11], [0.0, 9.14, 10.67], [4.75, 10.06, 13.73], [6.33, 9.14, 15.29], [4.75, 10.06, 16.85], [6.33, 9.14, 19.93], [4.75, 10.06, 21.5], [6.33, 9.14, 23.06], [4.76, 10.05, 26.12], [0.01, 9.16, 27.7], [4.78, 10.13, 29.24], [2.4, 7.37, 42.75], [0.73, 9.2, 42.85], [3.98, 9.2, 41.9], [5.77, 7.37, 41.68], [1.63, 9.19, 40.39], [3.41, 7.37, 40.35], [0.23, 7.37, 39.26], [4.79, 9.2, 39.22], [2.58, 7.37, 37.92], [0.8, 9.19, 37.85], [3.96, 9.19, 36.79], [5.75, 7.36, 36.71], [1.62, 9.21, 35.42], [3.39, 7.37, 35.38], [0.26, 7.37, 34.27], [4.83, 9.19, 34.32], [2.6, 7.37, 32.95], [0.82, 9.2, 32.75], [3.94, 9.18, 31.93], [5.64, 7.36, 31.82], [2.4, 0.05, 42.75], [0.73, 1.88, 42.85], [3.98, 1.88, 41.9], [5.77, 0.05, 41.68], [1.63, 1.88, 40.39], [3.41, 0.05, 40.35], [0.23, 0.05, 39.26], [4.79, 1.88, 39.22], [2.58, 0.06, 37.92], [0.8, 1.88, 37.85], [3.96, 1.88, 36.79], [5.75, 0.05, 36.7], [1.61, 1.88, 35.4], [3.4, 0.06, 35.38], [0.25, 0.06, 34.24], [4.81, 1.88, 34.26], [2.62, 0.06, 32.97], [0.82, 1.88, 32.73], [3.9, 1.89, 31.78], [5.61, 0.04, 31.69], [2.4, 3.71, 42.75], [0.73, 5.54, 42.85], [3.98, 5.54, 41.9], [5.77, 3.71, 41.68], [1.63, 5.54, 40.39], [3.41, 3.71, 40.35], [0.23, 3.71, 39.26], [4.79, 5.54, 39.22], [2.58, 3.71, 37.92], [0.8, 5.54, 37.85], [3.96, 5.54, 36.79], [5.75, 3.7, 36.7], [1.62, 5.52, 35.42], [3.4, 3.7, 35.38], [0.24, 3.7, 34.23], [4.83, 5.53, 34.31], [2.62, 3.7, 32.97], [0.82, 5.53, 32.75], [3.93, 5.54, 31.91], [5.62, 3.74, 31.65]], "relaxed_positions_A": [[1.58, 0.91, 7.55], [6.33, 1.83, 9.11], [1.58, 0.91, 10.67], [0.0, 1.83, 13.73], [1.58, 0.91, 15.29], [0.0, 1.83, 16.85], [1.58, 0.91, 19.93], [0.0, 1.83, 21.5], [1.58, 0.91, 23.06], [0.06, 1.84, 26.06], [1.64, 0.91, 27.62], [6.39, 1.82, 29.21], [4.75, 0.91, 7.55], [3.17, 1.83, 9.11], [4.75, 0.91, 10.67], [3.17, 1.83, 13.73], [4.75, 0.91, 15.29], [3.17, 1.83, 16.85], [4.75, 0.91, 19.93], [3.17, 1.83, 21.5], [4.75, 0.91, 23.06], [3.21, 1.85, 26.06], [4.8, 0.95, 27.62], [3.21, 1.83, 29.17], [3.17, 3.66, 7.55], [1.58, 4.57, 9.11], [3.17, 3.66, 10.67], [1.58, 4.57, 13.73], [3.17, 3.66, 15.29], [1.58, 4.57, 16.85], [3.17, 3.66, 19.93], [1.58, 4.57, 21.5], [3.17, 3.66, 23.06], [1.64, 4.62, 26.11], [3.21, 3.66, 27.66], [1.64, 4.55, 29.26], [1.58, 6.4, 7.55], [6.33, 7.31, 9.11], [1.58, 6.4, 10.67], [0.0, 7.31, 13.73], [1.58, 6.4, 15.29], [0.0, 7.31, 16.85], [1.58, 6.4, 19.93], [0.0, 7.31, 21.5], [1.58, 6.4, 23.06], [6.37, 7.31, 26.18], [1.63, 6.4, 27.73], [6.36, 7.34, 29.34], [0.0, 3.66, 7.55], [4.75, 4.57, 9.11], [0.0, 3.66, 10.67], [4.75, 4.57, 13.73], [6.33, 3.66, 15.29], [4.75, 4.57, 16.85], [6.33, 3.66, 19.93], [4.75, 4.57, 21.5], [6.33, 3.66, 23.06], [4.81, 4.6, 26.13], [0.08, 3.65, 27.64], [4.83, 4.51, 29.26], [4.75, 6.4, 7.55], [3.17, 7.31, 9.11], [4.75, 6.4, 10.67], [3.17, 7.31, 13.73], [4.75, 6.4, 15.29], [3.17, 7.31, 16.85], [4.75, 6.4, 19.93], [3.17, 7.31, 21.5], [4.75, 6.4, 23.06], [3.21, 7.32, 26.17], [4.79, 6.4, 27.74], [3.21, 7.33, 29.28], [3.17, 9.14, 7.55], [1.58, 10.06, 9.11], [3.17, 9.14, 10.67], [1.58, 10.06, 13.73], [3.17, 9.14, 15.29], [1.58, 10.06, 16.85], [3.17, 9.14, 19.93], [1.58, 10.06, 21.5], [3.17, 9.14, 23.06], [1.65, 10.03, 26.12], [3.23, 9.16, 27.72], [1.64, 10.1, 29.26], [0.0, 9.14, 7.55], [4.75, 10.06, 9.11], [0.0, 9.14, 10.67], [4.75, 10.06, 13.73], [6.33, 9.14, 15.29], [4.75, 10.06, 16.85], [6.33, 9.14, 19.93], [4.75, 10.06, 21.5], [6.33, 9.14, 23.06], [4.81, 10.04, 26.13], [0.06, 9.17, 27.71], [4.84, 10.15, 29.27], [2.35, 7.36, 42.83], [0.68, 9.19, 42.93], [3.94, 9.19, 41.98], [5.72, 7.36, 41.76], [1.59, 9.19, 40.47], [3.37, 7.36, 40.43], [0.19, 7.36, 39.34], [4.75, 9.19, 39.3], [2.53, 7.37, 38.01], [0.75, 9.19, 37.94], [3.92, 9.19, 36.87], [5.71, 7.36, 36.78], [1.57, 9.2, 35.47], [3.36, 7.36, 35.46], [0.21, 7.36, 34.33], [4.77, 9.19, 34.36], [2.56, 7.36, 33.06], [0.74, 9.19, 32.78], [3.85, 9.16, 31.97], [5.56, 7.36, 31.86], [2.35, 0.05, 42.83], [0.68, 1.88, 42.93], [3.94, 1.88, 41.98], [5.72, 0.05, 41.76], [1.59, 1.87, 40.47], [3.37, 0.05, 40.43], [0.19, 0.05, 39.34], [4.75, 1.88, 39.3], [2.53, 0.05, 38.01], [0.75, 1.87, 37.94], [3.92, 1.87, 36.87], [5.71, 0.05, 36.77], [1.56, 1.88, 35.45], [3.35, 0.05, 35.45], [0.2, 0.05, 34.3], [4.75, 1.88, 34.32], [2.57, 0.06, 33.04], [0.72, 1.88, 32.77], [3.86, 1.88, 31.84], [5.52, -0.0, 31.79], [2.35, 3.71, 42.83], [0.68, 5.54, 42.93], [3.94, 5.54, 41.98], [5.72, 3.71, 41.76], [1.59, 5.53, 40.47], [3.37, 3.71, 40.43], [0.19, 3.7, 39.34], [4.75, 5.53, 39.3], [2.53, 3.71, 38.01], [0.75, 5.53, 37.94], [3.92, 5.53, 36.87], [5.71, 3.7, 36.77], [1.57, 5.52, 35.47], [3.35, 3.7, 35.45], [0.19, 3.7, 34.29], [4.77, 5.53, 34.35], [2.57, 3.68, 33.04], [0.75, 5.53, 32.78], [3.84, 5.55, 31.96], [5.52, 3.76, 31.77]], "largest_force_eV_per_A": 0.026}, "run_times": ["structure search with the learned potential PET-MAD and D3 (156 atoms): 179 s on 16 vCPUs (AMD EPYC).", "r²SCAN+rVV10 potentials and edges of a bulk crystal in our DFT code (6 atoms): 7 s on 16 vCPUs (AMD EPYC).", "HSE06 band edges of a bulk crystal in our DFT code (6 atoms): 10 s on 16 vCPUs (AMD EPYC).", "r²SCAN+rVV10 relaxation of a slab in our DFT code, 3 runs (60 to 156 atoms): 74 to 828 s each on 16 vCPUs (Intel Xeon).", "r²SCAN+rVV10 single point of a slab in our DFT code (156 atoms): 444 s on 60 vCPUs (AMD EPYC).", "r²SCAN+rVV10 single point of a slab in our DFT code, 2 runs (60 to 96 atoms): 59 to 263 s each on 16 vCPUs (Intel Xeon)."]}